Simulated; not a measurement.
{"formula": "In7RhGeO8", "space_group": "F-43m", "property": "lattice thermal conductivity", "of": {"temperature_K": 300}, "method": {"name": "the phonons' Boltzmann equation with three-phonon, four-phonon and isotope scattering, and wave-like tunnelling between branches, on forces from r²SCAN", "program": "The DFT code, phono3py 4.13 and FourPhonon 1.3, with our own scripts for the force constants", "known_error": "In our test of r²SCAN near 300 K on 44 crystals that are bonded in three dimensions, it lay typically 13% above single crystals' measured values and 50% above polycrystals', and one in ten was off by a factor of 2."}, "notes": ["The crystal is taken as perfectly ordered, and any mixing of its elements on one kind of site, as in a solid solution, would usually lower the conductivity, and greatly if their masses differ widely.", "The conductivity is a mean over directions, for the perfect lattice as it is at 0 K, whether or not that survives to this temperature.", "The force constants were fitted to the forces in 52 randomly displaced supercells, with Born charges found by perturbation theory with r²SCAN.", "The strongest bonds set the cubic forces' share, which says little of a loosely held atom.", "The carriers' medians are weighted by the heat that each mode carries, and that of the free path needn't be the product of the other two. These medians follow whichever modes still carry the heat, so more scattering can raise them.", "Branches are counted from the lowest at each wavevector.", "The phonons' mesh has 343 wavevectors, and a listed mode's share of the heat is that of all its equivalent wavevectors together. The modes nearest Γ also stand for the longer waves that the mesh misses, so their shares, and those of the lowest frequencies, depend on the mesh.", "Tunnelling between branches is in the conductivity, and is left out of the shares of the heat and of the medians.", "An element's sites are numbered in the order in which the structure lists them.", "Wavevectors q are in the reciprocal axes of the conventional cell.", "The remaining notes are on the crystal's structure and ground state.", "The gap of an oxide of Zn, Cd, In or tetravalent Sn in r²SCAN is often half the real one."], "values": {"conductivity_W_per_m_K": 5.7, "isotopically_pure_conductivity_W_per_m_K": 5.7, "conductivity_in_100_nm_grains_W_per_m_K": 3.0, "frequency_below_which_heat_is_carried_in_100_nm_grains_cm-1": {"50%": 54, "90%": 130}, "percent_of_heat_by_the_lowest_three_branches_in_100_nm_grains": 61, "lattice_thermal_diffusivity_mm2_per_s": 2.5, "isochoric_heat_capacity_MJ_per_m3_K": 2.26, "heat_carriers": {"median_free_path_nm": 74, "median_speed_km_per_s": 2.9, "median_lifetime_ps": 29, "percent_of_heat_capacity_that_carries_half_the_heat": 0.45}, "frequency_below_which_heat_is_carried_cm-1": {"50%": 42, "90%": 116}, "percent_of_heat_by_frequency_cm-1": {"0 to 40": 28, "40 to 60": 47, "60 to 80": 4, "80 to 100": 6, "100 to 120": 5, "120 to 140": 5, "over 140": 4}, "percent_of_heat_by_branch": {"1": 25, "2": 29, "3": 24, "4": 0, "5": 0, "6": 5, "7 to 51": 16}, "modes_that_carry_the_most_heat": [{"branch": 3, "at": "q = (2/7, 0, 0)", "equivalent_wavevectors": 6, "frequency_cm-1": 53, "speed_km_per_s": 5.5, "lifetime_ps": 47, "percent_of_heat": 12.3}, {"branch": 3, "at": "q = (1/7, 1/7, 1/7)", "equivalent_wavevectors": 8, "frequency_cm-1": 41, "speed_km_per_s": 5.0, "lifetime_ps": 35, "percent_of_heat": 11.0}, {"branch": 1, "at": "q = (1/7, 1/7, 1/7)", "equivalent_wavevectors": 8, "frequency_cm-1": 24, "speed_km_per_s": 2.9, "lifetime_ps": 94, "percent_of_heat": 9.9}, {"branch": 2, "at": "q = (1/7, 1/7, 1/7)", "equivalent_wavevectors": 8, "frequency_cm-1": 24, "speed_km_per_s": 2.9, "lifetime_ps": 94, "percent_of_heat": 9.9}, {"branch": 2, "at": "q = (2/7, 2/7, 0)", "equivalent_wavevectors": 12, "frequency_cm-1": 42, "speed_km_per_s": 2.8, "lifetime_ps": 55, "percent_of_heat": 6.5}, {"branch": 2, "at": "q = (3/7, 1/7, 1/7)", "equivalent_wavevectors": 24, "frequency_cm-1": 42, "speed_km_per_s": 2.9, "lifetime_ps": 26, "percent_of_heat": 5.7}, {"branch": 1, "at": "q = (3/7, 1/7, 1/7)", "equivalent_wavevectors": 24, "frequency_cm-1": 38, "speed_km_per_s": 2.3, "lifetime_ps": 24, "percent_of_heat": 3.4}, {"branch": 6, "at": "q = (3/7, 1/7, 1/7)", "equivalent_wavevectors": 24, "frequency_cm-1": 82, "speed_km_per_s": 4.2, "lifetime_ps": 6.0, "percent_of_heat": 2.8}], "heat_capacity_weighted_anharmonic_linewidth_percent_of_frequency": 3.5, "cubic_forces_at_classical_thermal_displacements_percent_of_harmonic": 17, "four_phonon_percent_of_heat_carrying_phonons_scattering": 11, "tunnelling_percent_of_conductivity": 7}, "structure": {"cell": {"a": 10.143}, "sites": [["In", "4a", 0, 0, 0], ["In", "24g", 0.4994, 0.25, 0.25], ["Rh", "4c", 0.25, 0.25, 0.25], ["Ge", "4b", 0.5, 0.5, 0.5], ["O", "16e", 0.6012, 0.6012, 0.6012], ["O", "16e", 0.8796, 0.8796, 0.8796]], "relaxed_in": "r²SCAN", "starting_structure": "a guess, made by putting other elements into another crystal's structure, and relaxing or resizing it with learned potentials"}, "ground_state": {"method": "r²SCAN", "program": "dft", "energy_above_hull_meV_per_atom": 0, "magnetic_order": "none"}, "notes_on_the_results": {"notes": ["The conductivity would be 14% higher without four-phonon scattering, and 1% higher in the relaxation-time approximation.", "Our own correction for the longest sound waves, which phono3py's mesh samples poorly, gives 20% of the conductivity.", "The grains' walls are taken to scatter every phonon. The conductivity in grains includes 0.34 W/(m K) of tunnelling, which was calculated again with the walls' scattering added to the modes' widths.", "Tunnelling isn't calculated again for the mean values without four-phonon scattering and with one isotope of each element, but is held at 0.39 W/(m K).", "By the fitted force constants, the lowest optical mode at Γ is 61 cm⁻¹, with 98% of its kinetic energy on In (98% on In2); and the lowest mode of the waves that double the cell, at X, is 61 cm⁻¹, moving the atoms mostly across the wavevector, with 84% of its kinetic energy on In (64% on In2 and 20% on In1). A mode can be low because its atoms are heavy, so these shares needn't show which atom is held most loosely.", "A separate calculation of its harmonic spectrum, by frozen waves, found no imaginary mode at its own wavevectors."]}, "run_times": {"this_property": ["Drawing of randomly displaced supercells: 1 s on 4 vCPUs (AMD EPYC).", "r²SCAN single point, 56 runs: from 10 s (51 atoms, 9 k-points) to 36 s (85 atoms, 12 k-points) on 16 vCPUs, summing to 20 min.", "r²SCAN DFPT permittivity and Born charges with their ground state (17 atoms, 5×5×5 k-mesh, further k-points of its own for the field's response): 42 s on 16 vCPUs (AMD EPYC).", "phono3py and FourPhonon, phonon Boltzmann transport with three-phonon scattering and randomly sampled four-phonon processes, after a fit of force constants to given forces (17 atoms, 343 three-phonon q-points): 46 s on 16 vCPUs (AMD EPYC).", "Together these used 5.6 vCPU-hours."]}}